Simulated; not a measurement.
{"material": "Im-3m W(100) on Fm-3m TbN(100)", "family": "metals on semiconductors and insulators", "design": {"substrate": "TbN", "film": "W", "fit": 1}, "method": "One abrupt interface between two stoichiometric slabs in vacuum, at 0 K, with the film strained to the substrate. Each crystal was relaxed beforehand in r²SCAN+rVV10 in VASP. The learned potential PET-MAD ranked its faces and endings, and with D3 chose the arrangement, and but for a ferromagnet set the film's thinning and inner displacements and each slab's far face, which DFT holds as they are. r²SCAN+rVV10 in our DFT code (PAW, 480 eV, dipole correction) relaxed up to 6 Å on each side of the interface, and the same atoms of each slab alone, for up to three pairs of endings. The values are those of the pair with the highest work of separation less what its two cuts cost in the potential. Band edges are those of the unstrained bulk crystals in HSE06, plus any spin–orbit shift from r²SCAN in VASP, lined up by the atoms' potentials in each slab's middle, and followed to the interface along any field there.", "check_against_measurements": {"summary": "The barriers were compared with published measurements on 249 pairs, whatever face was measured and with a pair's two barriers related by its measured gap, and were 0.45 eV off for electrons and 0.53 for holes (root mean square), with the largest misses on wide gaps. Their differences between two substrates under one metal beat predicting none, though for electrons only narrowly without the gaps of over 5 eV, but those between two metals on one substrate didn't: they were 0.44 eV off against 0.38, though 70% of those measured at 0.2 eV or more had the right sign. The works were compared with those of 62 pairs, mostly from liquid drops on ceramics or glass and then raised by 28% (the median by which the solid metals' calculated surface energies exceed their liquids' measured surface tensions), and were 0.76 J/m² too high on average, most of all on nitrides, SiC and diamond, and their differences were worse than predicting none (1.04 against 0.54 J/m²). The dipole is unchecked. Where two metals' barriers were calculated to differ by 0.65 eV or more, the measured difference was typically a third of that, so a ranking of metals is the calculation's, and may not hold in real contacts. The 25 electron barriers that were calculated at 0.6 eV or less, with 1.5 eV or more for holes, were 0.5 eV too low on average. About a fifth of the library was added after this comparison: most of its magnets, ordered alloys and semimetals, every crystal of over 24 atoms, and those with Pr, Nd or a noble gas. Eleven electron barriers with those metals, seven of them Cr's, were then 0.77 eV off, or 0.43 without Cr on BN, which was 2.2 eV too low. Three more were stopped unfinished.", "properties": {"electron barrier": {"bar": "missed, with an error in a change of substrate of 0.63 eV, against a bar of 0.40 and 1.31 for predicting no change", "least_change_taken_as_resolved": "0.65 eV"}, "hole barrier": {"bar": "missed, with an error in a change of substrate of 0.80 eV, against a bar of 0.40 and 1.71 for predicting no change", "least_change_taken_as_resolved": "0.8 eV"}}, "failed": {"a barrier's change between two metals on one substrate": "an error of 0.44 eV, against a bar of 0.40 and 0.38 for predicting no change", "work of separation": "an error in a change of 1.04 J/m², against a bar of 0.45 and 0.54 for predicting no change"}}, "known_limit": "Against measurements of liquid metals on crystals with a gap, this method's works of separation did worse than predicting no change. They are those of ideal, clean faces, and can be many times the measured ones, above all on diamond, SiC and nitrides. Where our DFT code holds a lanthanide's 4f shell in the core, it uses pslibrary's PAW files with an added f projector. That projector was set by agreement with VASP, so a repeat in VASP isn't wholly independent.", "warnings": ["The 4f electrons of Tb are held in the core, as for a trivalent atom.", "Nothing tests whether the two crystals would react, or whether this interface could be grown. Other faces, endings or oxygen contents can give very different values."], "caution": "Some of these results are doubtful; see the notes after them.", "substrate": {"formula": "TbN", "space_group": "Fm-3m", "lattice_lengths_A": [4.916, 4.916, 4.916], "face": "(100)", "cells_in_the_ending": 1, "outer_planes_before_relaxing": "TbN, TbN at 2.5 Å", "hse06_gap_eV": 0.73, "spin_orbit_coupling_included": true, "bare_ionisation_energy_eV": 3.82, "bare_electron_affinity_eV": 3.09}, "film": {"formula": "W", "space_group": "Im-3m", "lattice_lengths_A": [3.159, 3.159, 3.159], "face": "(100)", "cells_in_the_ending": 1, "outer_planes_before_relaxing": "W, W at 1.6 Å", "bare_work_function_eV": 4.39}, "fit": "5 cells of W(100) on 4 of TbN(100), with [012] along [011], in 48.3 Å² and 112 atoms; the film is strained by −1.6% and −1.6% in the plane and +1.3% along its normal", "values": {"electron_barrier_eV": -0.29, "hole_barrier_eV": 1.02, "work_of_separation_J_per_m2": 2.65, "shortest_distance_across_A": 2.11, "interface_dipole_eV": 1.59}, "standard_errors": {"electron_barrier_eV": 0.29, "hole_barrier_eV": 0.29}, "definitions": {"electron_barrier_eV": "The substrate's conduction edge less the Fermi level.", "hole_barrier_eV": "The Fermi level less the substrate's valence edge.", "work_of_separation_J_per_m2": "The energy to part the interface into two relaxed slabs, with the film still strained.", "shortest_distance_across_A": "The shortest distance between an atom of the substrate and one of the film.", "interface_dipole_eV": "How far joining raises the film's levels against the substrate's, from where a common vacuum level puts them.", "standard_errors": "Rough allowances for tied endings, a field in a slab or charge in r²SCAN's bands. They aren't statistical, and leave out the method's own error."}, "search": ["the learned potential PET-MAD, with D3's dispersion, relaxed 32 placings, and has a work of separation of 2.64 J/m² for this one", "TbN ends, before relaxing and in one cell of its face, in TbN, TbN at 2.5 Å", "the potential has no spin, and was given Y in place of Tb"], "other_endings": [], "bonding": "shortest distance across 2.11 Å (W–N, the film's atom first); contacts within 1.17 times their covalent radii and 0.7 Å of both atoms' shortest: W–N 8.3 per nm² at 2.11 Å, W–Tb 4.1 per nm² at 2.67–3.79 Å", "structure": {"cell_A": [[6.952, 0.0, 0.0], [0.0, 6.952, 0.0], [0.0, 0.0, 46.08]], "symbols": "Tb N Tb N Tb N Tb N Tb N Tb N Tb N Tb N Tb N Tb N Tb N Tb N Tb N Tb N Tb N Tb N Tb N Tb N Tb N Tb N Tb N Tb N Tb N Tb N Tb N Tb N Tb N Tb N Tb N Tb N Tb N Tb N Tb N Tb N Tb N Tb N W W W W W W W W W W W W W W W W W W W W W W W W W W W W W W W W W W W W W W W W", "substrate_atoms": 72, "positions_from_the_learned_potential_A": [[6.95, 6.95, 6.61], [1.73, 1.73, 6.65], [1.74, 1.74, 8.99], [6.95, 6.95, 8.97], [3.48, 3.48, 11.43], [1.74, 1.74, 11.43], [1.74, 1.74, 13.89], [-0.0, 3.48, 13.89], [0.0, 0.0, 16.35], [1.74, 1.74, 16.35], [1.74, 1.74, 18.8], [3.48, -0.0, 18.8], [0.0, 0.0, 21.26], [1.74, 1.74, 21.26], [1.73, 1.73, 23.67], [6.95, 0.0, 23.72], [0.0, 6.95, 26.03], [1.71, 1.65, 26.18], [6.95, 3.47, 6.61], [1.73, 5.21, 6.65], [1.74, 5.21, 8.99], [6.95, 3.47, 8.97], [3.48, 6.95, 11.43], [1.74, 5.21, 11.43], [1.74, 5.21, 13.89], [-0.0, 6.95, 13.89], [-0.0, 3.48, 16.35], [1.74, 5.21, 16.35], [1.74, 5.21, 18.8], [3.48, 3.48, 18.8], [-0.0, 3.48, 21.26], [1.74, 5.21, 21.26], [1.75, 5.2, 23.67], [6.95, 3.48, 23.72], [0.0, 3.47, 26.1], [1.82, 5.18, 26.15], [3.48, 6.95, 6.61], [5.21, 1.73, 6.65], [5.22, 1.74, 8.99], [3.47, 6.95, 8.97], [6.95, 3.48, 11.43], [5.21, 1.74, 11.43], [5.21, 1.74, 13.89], [3.48, 3.48, 13.89], [3.48, -0.0, 16.35], [5.21, 1.74, 16.35], [5.21, 1.74, 18.8], [6.95, -0.0, 18.8], [3.48, -0.0, 21.26], [5.21, 1.74, 21.26], [5.21, 1.75, 23.67], [3.47, 0.0, 23.68], [3.48, 0.0, 26.01], [5.14, 1.77, 26.15], [3.48, 3.47, 6.61], [5.21, 5.21, 6.65], [5.22, 5.21, 8.99], [3.47, 3.47, 8.97], [6.95, 6.95, 11.43], [5.21, 5.21, 11.43], [5.21, 5.21, 13.89], [3.48, 6.95, 13.89], [3.48, 3.48, 16.35], [5.21, 5.21, 16.35], [5.21, 5.21, 18.8], [6.95, 3.48, 18.8], [3.48, 3.48, 21.26], [5.21, 5.21, 21.26], [5.23, 5.22, 23.67], [3.47, 3.48, 23.74], [3.48, 3.47, 26.07], [5.24, 5.3, 26.17], [2.1, 2.78, 39.47], [4.18, 2.09, 38.03], [2.09, 2.78, 36.37], [4.17, 2.09, 34.8], [2.1, 2.79, 33.19], [4.19, 2.05, 31.6], [2.21, 2.82, 30.01], [2.21, 5.12, 28.21], [3.49, 6.95, 39.47], [5.57, 6.26, 38.03], [3.48, 0.0, 36.37], [5.56, 6.26, 34.8], [3.48, 0.0, 33.18], [5.53, 6.24, 31.61], [3.48, 0.0, 29.8], [4.74, 1.85, 28.21], [6.27, 1.39, 39.47], [1.4, 0.7, 38.03], [6.26, 1.39, 36.37], [1.39, 0.7, 34.8], [6.26, 1.38, 33.2], [1.43, 0.71, 31.61], [6.32, 1.27, 30.05], [0.0, 3.49, 28.84], [0.7, 5.56, 39.47], [2.79, 4.87, 38.03], [0.7, 5.56, 36.37], [2.78, 4.87, 34.8], [0.69, 5.57, 33.2], [2.76, 4.9, 31.6], [0.64, 5.68, 30.05], [1.57, 1.19, 28.23], [4.88, 4.17, 39.47], [0.0, 3.48, 38.03], [4.87, 4.17, 36.37], [0.0, 3.48, 34.8], [4.86, 4.16, 33.19], [0.0, 3.48, 31.66], [4.74, 4.13, 30.02], [5.38, 5.75, 28.22]], "relaxed_positions_A": [[6.95, 6.95, 6.61], [1.73, 1.73, 6.65], [1.74, 1.74, 8.99], [6.95, 6.95, 8.97], [3.48, 3.48, 11.43], [1.74, 1.74, 11.43], [1.74, 1.74, 13.89], [0.0, 3.48, 13.89], [0.0, 0.0, 16.35], [1.74, 1.74, 16.35], [1.74, 1.74, 18.8], [3.48, 0.0, 18.8], [0.0, 0.0, 21.26], [1.74, 1.74, 21.26], [1.73, 1.73, 23.69], [6.95, 0.0, 23.75], [0.0, 6.95, 26.11], [1.72, 1.66, 26.18], [6.95, 3.47, 6.61], [1.73, 5.21, 6.65], [1.74, 5.21, 8.99], [6.95, 3.47, 8.97], [3.48, 6.95, 11.43], [1.74, 5.21, 11.43], [1.74, 5.21, 13.89], [0.0, 6.95, 13.89], [0.0, 3.48, 16.35], [1.74, 5.21, 16.35], [1.74, 5.21, 18.8], [3.48, 3.48, 18.8], [0.0, 3.48, 21.26], [1.74, 5.21, 21.26], [1.74, 5.21, 23.69], [6.95, 3.48, 23.74], [0.0, 3.48, 26.09], [1.82, 5.2, 26.18], [3.48, 6.95, 6.61], [5.21, 1.73, 6.65], [5.22, 1.74, 8.99], [3.47, 6.95, 8.97], [6.95, 3.48, 11.43], [5.21, 1.74, 11.43], [5.21, 1.74, 13.89], [3.48, 3.48, 13.89], [3.48, 0.0, 16.35], [5.21, 1.74, 16.35], [5.21, 1.74, 18.8], [6.95, 0.0, 18.8], [3.48, 0.0, 21.26], [5.21, 1.74, 21.26], [5.21, 1.74, 23.69], [3.48, 0.0, 23.7], [3.48, 0.0, 26.03], [5.13, 1.76, 26.18], [3.48, 3.47, 6.61], [5.21, 5.21, 6.65], [5.22, 5.21, 8.99], [3.47, 3.47, 8.97], [6.95, 6.95, 11.43], [5.21, 5.21, 11.43], [5.21, 5.21, 13.89], [3.48, 6.95, 13.89], [3.48, 3.48, 16.35], [5.21, 5.21, 16.35], [5.21, 5.21, 18.8], [6.95, 3.48, 18.8], [3.48, 3.48, 21.26], [5.21, 5.21, 21.26], [5.22, 5.22, 23.69], [3.48, 3.48, 23.74], [3.48, 3.48, 26.1], [5.23, 5.29, 26.18], [2.09, 2.78, 39.49], [4.17, 2.09, 38.06], [2.09, 2.78, 36.4], [4.17, 2.09, 34.83], [2.1, 2.79, 33.22], [4.18, 2.05, 31.62], [2.18, 2.84, 30.05], [2.25, 5.11, 28.24], [3.48, 6.95, 39.49], [5.56, 6.26, 38.06], [3.48, 0.0, 36.4], [5.56, 6.26, 34.83], [3.48, 0.0, 33.22], [5.52, 6.24, 31.62], [3.48, 0.0, 29.83], [4.7, 1.85, 28.25], [6.27, 1.39, 39.49], [1.39, 0.7, 38.06], [6.26, 1.39, 36.4], [1.39, 0.7, 34.83], [6.26, 1.38, 33.22], [1.43, 0.71, 31.62], [6.32, 1.3, 30.04], [0.0, 3.49, 28.76], [0.7, 5.56, 39.49], [2.78, 4.87, 38.06], [0.7, 5.56, 36.4], [2.78, 4.87, 34.83], [0.69, 5.58, 33.22], [2.77, 4.91, 31.62], [0.64, 5.66, 30.05], [1.63, 1.24, 28.24], [4.87, 4.17, 39.49], [0.0, 3.48, 38.06], [4.87, 4.17, 36.4], [0.0, 3.48, 34.83], [4.86, 4.17, 33.22], [0.0, 3.48, 31.67], [4.77, 4.11, 30.05], [5.32, 5.71, 28.24]], "largest_force_eV_per_A": 0.066}, "notes_on_the_results": {"warnings": ["The Fermi level has reached r²SCAN's own conduction band, whose carriers hold it back, so the barriers are less sure. The edges are read just behind the relaxed atoms.", "A negative barrier's size isn't reliable, since the edges were corrected after the charge had settled, and the k-mesh misses the band's extremum. It means that there is little or no barrier, and that the other is about the gap."]}, "run_times": ["structure search with the learned potential PET-MAD and D3 (112 atoms): 144 s on 16 vCPUs (AMD EPYC).", "r²SCAN+rVV10 potentials and edges of a bulk crystal in our DFT code (2 atoms): 4 s on 16 vCPUs (AMD EPYC).", "HSE06 band edges of a bulk crystal in our DFT code (2 atoms): 8 s on 16 vCPUs (AMD EPYC).", "r²SCAN+rVV10 relaxation of a slab in our DFT code, 4 runs (40 to 112 atoms): 45 to 310 s each on 16 vCPUs (AMD EPYC, Intel Xeon).", "r²SCAN+rVV10 single point of a slab in our DFT code, 3 runs (40 to 112 atoms): 55 to 709 s each on 16 vCPUs (AMD EPYC, Intel Xeon)."]}